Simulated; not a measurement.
{"formula": "La6RhBr10", "space_group": "P-1", "property": "orbital make-up of the electronic states", "method": {"name": "r²SCAN+rVV10, with Löwdin's projections of the states", "program": "our DFT code", "known_error": "In our tests on 61 crystals, our DFT code and VASP agreed within 0.05 eV on a centre and 1 point on a share nine times in ten, but another choice of orbitals often changes a share by 10 to 60% of itself, and typically moves a centre by 0.1 eV, or by 0.3 for an early metal's d and 0.7 for a metal's p."}, "notes": ["Our DFT code projects the states on free atoms' orbitals, made orthogonal by Löwdin's method, and our own script averages over energy, so counts and shares are approximate.", "A shell's centre is the mean energy of the middle 80% of its filled states, over all its element's atoms, and its marks are the means around their 10% and 90% points. Its count includes its share of the bonds, so a formally empty shell has one too.", "Energies are from the valence-band top, and states are counted down to −12 eV, or −17 for La 5d and Br 4p. A shell may have gaps between its marks, so its centre is a mean and needn't be a level. Weight in a distant band can pull a mark far out, and the centre too.", "The shares of the highest filled and the lowest empty state are means over any states that are degenerate with them. Those within 0.3 eV can differ, since a flatter band nearby can outweigh that state.", "The rest of the states lies in shells that aren't named, such as most elements' outer s, or in no orbital, as between the atoms. Most metals' empty p shells aren't projected on, so their neighbours' counts and shares take in part of that weight.", "The d shell of La is wide enough to take in part of the neighbours' states, so its weight in the filled states can be too high.", "The f shell of La is empty in the free atom, so its count is mixed in from other states, and its weight in the filled states depends much on the projection.", "r²SCAN puts the empty f levels of La too low, so their share of the lowest empty states can be too high.", "These states are calculated without spin–orbit coupling, which would split Br 4p.", "The remaining notes are on the crystal's structure and ground state.", "r²SCAN+rVV10 can choose the wrong magnetic order, or give one to a crystal that really has none."], "caution": "The crystal's structure or ground state is in some doubt; see the notes after the results.", "structure": {"cell": {"a": 7.725, "b": 9.482, "c": 9.574, "alpha": 111.07, "beta": 97.4, "gamma": 108.16}, "sites": [["La", "2i", 0.0157, 0.6951, 0.8957], ["La", "2i", 0.1354, 0.0498, 0.7473], ["La", "2i", 0.3871, 0.1595, 0.203], ["Rh", "1a", 0, 0, 0], ["Br", "2i", 0.098, 0.3748, 0.8323], ["Br", "2i", 0.1806, 0.7237, 0.6275], ["Br", "2i", 0.2646, 0.0673, 0.4546], ["Br", "2i", 0.3904, 0.4907, 0.2864], ["Br", "2i", 0.442, 0.8241, 0.0767]], "relaxed_in": "r²SCAN+rVV10", "starting_structure": "a guess, made by putting other elements into another crystal's structure, and relaxing or resizing it with learned potentials"}, "values": {"filled_shells": {"La 5d": {"electrons_per_atom": 1.8, "centre_eV": -3.22, "lower_mark_eV": -6.7, "upper_mark_eV": -0.2}, "La 4f": {"electrons_per_atom": 0.2, "centre_eV": -3.13, "lower_mark_eV": -5.4, "upper_mark_eV": -0.2}, "Rh 4d": {"electrons_per_atom": 8.0, "centre_eV": -3.06, "lower_mark_eV": -3.3, "upper_mark_eV": -2.8}, "Br 4p": {"electrons_per_atom": 5.3, "centre_eV": -5.16, "lower_mark_eV": -6.1, "upper_mark_eV": -4.3}}, "shares_within_0.3_eV_of_the_valence_band_top_percent": {"La 5d": 74, "La 4f": 6, "Br 4p": 5, "the rest": 14}, "shares_within_0.3_eV_of_the_conduction_band_bottom_percent": {"La 5d": 68, "La 4f": 12, "Br 4p": 5, "Rh 4d": 4, "the rest": 11}, "shares_of_the_highest_filled_state_percent": {"La 5d": 70, "La 4f": 9, "Br 4p": 7, "the rest": 15}, "shares_of_the_lowest_empty_state_percent": {"La 5d": 75, "La 4f": 7, "Br 4p": 4, "Rh 4d": 1, "the rest": 12}}, "ground_state": {"method": "r²SCAN+rVV10", "program": "our DFT code", "energy_above_hull_meV_per_atom": 38, "magnetic_order": "antiferromagnetic"}, "notes_on_the_results": {"notes": ["The remaining notes are on the crystal's structure and ground state.", "Each spin is spread over several atoms or lies between them. The spin density's absolute value adds up to 1.34 μB per formula unit, and the moments within atomic spheres, without their signs, to 0.40. The state that counts as parallel spins has a net moment of 1.00 μB per formula unit, though part of that state's own spin density is opposed, so that its absolute value adds up to 1.35.", "In r²SCAN+rVV10, a gap as narrow as this crystal's is often half the real one, or less.", "Another opposed order of its spins, which wasn't relaxed, may lie as low, and would have somewhat different moments and bands."]}, "run_times": {"this_property": ["Our DFT code, r²SCAN+rVV10 single point with density of states (34 atoms, 3×3×3 k-mesh, 180-point k-mesh for the density of states, spin-polarised): 7.1 min on 16 vCPUs (Intel Xeon)."]}}